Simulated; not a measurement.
{"material": "I4/mmm MoSi₂(001) on P2₁/c La₂SiO₅(010)", "family": "metals on semiconductors and insulators", "design": {"substrate": "La2SiO5", "film": "MoSi2", "fit": 1}, "method": "One abrupt interface between two stoichiometric slabs in vacuum, at 0 K, with the film strained to the substrate. Indices are on the axes of each space group's standard setting. Each crystal was relaxed beforehand in r²SCAN+rVV10 in VASP. The learned potential PET-MAD ranked its faces and endings, and with D3 chose the arrangement, and but for magnetic metals and some other magnets set the film's thinning and inner displacements and each slab's far face, which DFT holds as they are. r²SCAN+rVV10 in our DFT code (PAW, 480 eV, dipole correction) relaxed up to 6 Å on each side of the interface, and the same atoms of each slab alone, for up to three pairs of endings. The values are those of the pair with the highest work of separation less the cost of its two cuts, which is the potential's less what the bare slabs gain in DFT. Band edges are those of the unstrained bulk crystals in HSE06, plus any spin–orbit shift from r²SCAN in VASP, lined up by the atoms' potentials in each slab's middle, and followed to the interface along any field there.", "check_against_measurements": {"summary": "The barriers were compared with published measurements on 249 pairs, whatever face was measured and with a pair's two barriers related by its measured gap, and were 0.45 eV off for electrons and 0.53 for holes (root mean square), with the largest misses on wide gaps. Their differences between two substrates under one metal beat predicting none, though for electrons only narrowly without the gaps of over 5 eV, but those between two metals on one substrate didn't: they were 0.44 eV off against 0.38, though 70% of those measured at 0.2 eV or more had the right sign. The works were compared with those of 62 pairs, mostly from liquid drops on ceramics or glass and then raised by 28% (the median by which the solid metals' calculated surface energies exceed their liquids' measured surface tensions), and were 0.76 J/m² too high on average, most of all on nitrides, SiC and diamond, and their differences were worse than predicting none (1.04 against 0.54 J/m²). The dipole is unchecked. Where two metals' barriers were calculated to differ by 0.65 eV or more, the measured difference was typically a third of that, so a ranking of metals is the calculation's, and may not hold in real contacts. The 25 electron barriers that were calculated at 0.6 eV or less, with 1.5 eV or more for holes, were 0.5 eV too low on average. About a fifth of the library was added after this comparison: most of its magnets, ordered alloys and semimetals, every crystal of over 24 atoms, and those with Pr, Nd or a noble gas. Eleven electron barriers with those metals, seven of them Cr's, were then 0.77 eV off, or 0.43 without Cr on BN, which was 2.2 eV too low. Three more were stopped unfinished.", "properties": {"electron barrier": {"bar": "missed, with an error in a change of substrate of 0.63 eV, against a bar of 0.40 and 1.31 for predicting no change", "least_change_taken_as_resolved": "0.65 eV"}, "hole barrier": {"bar": "missed, with an error in a change of substrate of 0.80 eV, against a bar of 0.40 and 1.71 for predicting no change", "least_change_taken_as_resolved": "0.8 eV"}}, "failed": {"a barrier's change between two metals on one substrate": "an error of 0.44 eV, against a bar of 0.40 and 0.38 for predicting no change", "work of separation": "an error in a change of 1.04 J/m², against a bar of 0.45 and 0.54 for predicting no change"}}, "known_limit": "Against measurements of liquid metals on crystals with a gap, this method's works of separation did worse than predicting no change. They are those of ideal, clean faces, and can be many times the measured ones, above all on diamond, SiC and nitrides.", "warnings": ["Only those faces of La₂SiO₅ that have small cells were tried, so it may have one of lower energy.", "Nothing tests how far the two crystals would react in time, or whether this interface could be grown. Other faces, endings or oxygen contents can give very different values."], "substrate": {"formula": "La2SiO5", "space_group": "P2_1/c", "lattice_lengths_A": [9.279, 7.502, 7.012], "face": "(010)", "cells_in_the_ending": 1, "outer_planes_before_relaxing": "O, La₂O₂ at 0.8 Å, SiO at 1.3 Å, O at 1.6 Å", "on_the_relaxed_bare_face": "each element's outermost atom lies at a depth of 0.0 Å for O, 0.9 Å for La and 1.2 Å for Si", "hse06_gap_eV": 6.24, "r2scan_rvv10_gap_without_spin_orbit_coupling_eV": 5.07, "spin_orbit_coupling_included": true, "bare_ionisation_energy_eV": 6.88, "bare_electron_affinity_eV": 0.64}, "film": {"formula": "MoSi2", "space_group": "I4/mmm", "lattice_lengths_A": [3.198, 3.198, 7.817], "face": "(001)", "cells_in_the_ending": 1, "outer_planes_before_relaxing": "Si, Mo at 1.3 Å, Si at 2.6 Å", "on_the_relaxed_bare_face": "each element's outermost atom lies at a depth of 0.0 Å for Si and 1.2 Å for Mo", "note": "The lattice lengths are the unstrained crystal's, and the bare levels the strained film's.", "bare_work_function_eV": 4.6}, "fit": "6 cells of MoSi₂(001) on 1 of La₂SiO₅(010), with [120] along [001], in 61.7 Å² and 134 atoms; the film is strained by +2.7% and −2.1% in the plane and +0.4% along its normal", "values": {"electron_barrier_eV": 2.1, "hole_barrier_eV": 4.14, "work_of_separation_J_per_m2": 1.26, "shortest_distance_across_A": 1.66, "interface_dipole_eV": 1.86}, "standard_errors": {}, "definitions": {"electron_barrier_eV": "The substrate's conduction edge less the Fermi level.", "hole_barrier_eV": "The Fermi level less the substrate's valence edge.", "work_of_separation_J_per_m2": "The energy to part the interface into two relaxed slabs, with the film still strained.", "shortest_distance_across_A": "The shortest distance between an atom of the substrate and one of the film.", "interface_dipole_eV": "How far joining raises the film's levels against the substrate's, from where a common vacuum level puts them."}, "search": ["the learned potential PET-MAD, with D3's dispersion, relaxed 32 placings, and has a work of separation of 1.28 J/m² for this one", "La₂SiO₅ ends, before relaxing and in one cell of its face, in O, La₂O₂ at 0.8 Å, SiO at 1.3 Å, O at 1.6 Å", "MoSi₂ ends, before relaxing and in one cell of its face, in Si, Mo at 1.3 Å, Si at 2.6 Å"], "other_endings": [], "bonding": "shortest distance across 1.66 Å (Si–O, the film's atom first); contacts within 1.17 times their covalent radii and 0.7 Å of both atoms' shortest: Si–O 3.2 per nm² at 1.66–1.71 Å, Si–La 6.5 per nm² at 2.96–3.29 Å", "structure": {"cell_A": [[7.012, 0.0, 0.0], [-2.962, 8.794, 0.0], [0.0, 0.0, 44.8]], "symbols": "O La O O La Si O O O O Si La O O La O O La O O La Si O O O O Si La O O La O O La O O La Si O O O O Si La O O La O O La O O La Si O O O O Si La O O La O O La O O La Si O O O O Si La O O La O Si Mo Si Si Mo Si Si Mo Si Si Mo Si Si Mo Si Si Mo Si Si Mo Si Si Mo Si Si Mo Si Si Mo Si Si Mo Si Si Mo Si Si Mo Si Si Mo Si Si Mo Si Si Mo Si Si Mo Si Si Mo Si", "substrate_atoms": 80, "positions_from_the_learned_potential_A": [[-0.28, 3.74, 7.22], [0.92, 5.48, 8.27], [-0.18, 1.08, 8.01], [1.03, 7.81, 8.02], [-1.1, 8.63, 8.07], [-0.38, 2.65, 8.38], [-1.25, 6.3, 8.45], [3.27, 5.42, 8.81], [0.81, 3.13, 9.43], [5.29, 2.62, 9.38], [4.55, 6.11, 9.52], [5.16, 0.14, 9.7], [2.8, 0.94, 9.82], [4.35, 7.7, 9.94], [3.1, 3.39, 10.22], [4.91, 5.21, 10.82], [1.33, 5.25, 10.86], [-0.47, 3.4, 11.58], [0.95, 7.77, 11.72], [6.35, 1.0, 11.74], [1.57, 0.08, 11.77], [1.12, 6.2, 12.14], [1.72, 2.57, 12.19], [4.19, 3.19, 12.46], [-0.13, 5.59, 13.0], [2.35, 6.22, 13.25], [2.91, 2.63, 13.3], [2.44, 8.69, 13.65], [-2.3, 7.8, 13.67], [3.11, 1.05, 13.71], [4.55, 5.37, 13.87], [2.68, 3.58, 14.57], [-0.83, 3.58, 14.61], [1.04, 5.37, 15.31], [6.62, 1.05, 15.47], [1.2, 7.8, 15.52], [-1.06, 8.69, 15.53], [-0.59, 2.63, 15.88], [-1.16, 6.22, 15.94], [3.38, 5.59, 16.19], [0.67, 3.2, 16.75], [5.21, 2.58, 17.0], [4.64, 6.17, 17.05], [5.11, 0.1, 17.4], [2.85, 0.99, 17.42], [-2.57, 7.74, 17.46], [3.01, 3.42, 17.62], [4.88, 5.21, 18.32], [1.37, 5.21, 18.36], [-0.5, 3.42, 19.06], [0.94, 7.74, 19.23], [6.35, 0.99, 19.27], [1.61, 0.1, 19.28], [1.13, 6.17, 19.63], [1.7, 2.58, 19.69], [4.18, 3.2, 19.94], [-0.14, 5.62, 20.48], [2.33, 6.23, 20.76], [2.91, 2.62, 20.8], [2.46, 8.73, 21.2], [-2.29, 7.81, 21.19], [3.1, 1.06, 21.25], [4.54, 5.36, 21.23], [2.67, 3.61, 22.04], [-0.82, 3.54, 21.95], [1.0, 5.35, 22.75], [-0.29, 1.09, 22.96], [1.24, 7.8, 23.11], [-1.07, 8.59, 23.09], [-0.66, 2.66, 23.3], [-1.29, 6.11, 23.23], [3.32, 5.29, 24.09], [0.6, 3.32, 24.11], [4.98, 2.48, 24.17], [4.64, 6.14, 24.49], [5.31, 0.15, 24.95], [2.92, 0.5, 25.5], [4.3, 7.71, 24.59], [2.8, 3.1, 24.94], [-1.5, 5.62, 25.73], [4.27, 2.95, 37.58], [2.18, 2.22, 36.34], [4.27, 2.95, 35.08], [-0.65, 3.69, 33.78], [4.27, 2.95, 32.51], [2.17, 2.22, 31.21], [4.28, 2.93, 29.94], [2.17, 2.26, 28.66], [4.35, 2.9, 27.46], [2.79, 7.35, 37.58], [0.7, 6.62, 36.34], [2.79, 7.35, 35.08], [-2.13, 8.09, 33.78], [2.79, 7.35, 32.51], [0.69, 6.63, 31.2], [2.79, 7.35, 29.92], [0.67, 6.65, 28.63], [2.81, 7.23, 27.42], [-1.39, 5.88, 37.58], [3.53, 5.15, 36.34], [-1.39, 5.88, 35.08], [0.7, 6.62, 33.78], [-1.39, 5.89, 32.51], [3.53, 5.15, 31.21], [-1.39, 5.89, 29.93], [3.54, 5.11, 28.67], [-1.38, 5.83, 27.37], [1.44, 4.42, 37.58], [-0.65, 3.68, 36.34], [1.44, 4.42, 35.08], [3.53, 5.15, 33.78], [1.44, 4.42, 32.51], [-0.64, 3.68, 31.21], [1.44, 4.45, 29.91], [-0.63, 3.69, 28.68], [1.4, 4.51, 27.37], [0.09, 1.49, 37.58], [5.01, 0.75, 36.34], [0.09, 1.49, 35.08], [2.18, 2.22, 33.78], [0.09, 1.49, 32.51], [5.01, 0.75, 31.2], [0.09, 1.48, 29.89], [5.01, 0.73, 28.64], [0.13, 1.51, 27.31], [2.92, 0.02, 37.58], [-2.13, 8.08, 36.34], [2.92, 0.02, 35.08], [5.01, 0.76, 33.78], [2.92, 0.02, 32.51], [-2.13, 8.09, 31.2], [2.92, 0.04, 29.88], [-2.12, 8.07, 28.63], [2.82, 0.22, 27.19]], "relaxed_positions_A": [[-0.28, 3.74, 7.22], [0.92, 5.48, 8.27], [-0.18, 1.08, 8.01], [1.03, 7.81, 8.02], [-1.1, 8.63, 8.07], [-0.38, 2.65, 8.38], [-1.25, 6.3, 8.45], [3.27, 5.42, 8.81], [0.81, 3.13, 9.43], [5.29, 2.62, 9.38], [4.55, 6.11, 9.52], [5.16, 0.14, 9.7], [2.8, 0.94, 9.82], [4.35, 7.7, 9.94], [3.1, 3.39, 10.22], [4.91, 5.21, 10.82], [1.33, 5.25, 10.86], [-0.47, 3.4, 11.58], [0.95, 7.77, 11.72], [6.35, 1.0, 11.74], [1.57, 0.08, 11.77], [1.12, 6.2, 12.14], [1.72, 2.57, 12.19], [4.19, 3.19, 12.46], [-0.13, 5.59, 13.0], [2.35, 6.22, 13.25], [2.91, 2.63, 13.3], [2.44, 8.69, 13.65], [-2.3, 7.8, 13.67], [3.11, 1.05, 13.71], [4.55, 5.37, 13.87], [2.68, 3.58, 14.57], [-0.83, 3.58, 14.61], [1.04, 5.37, 15.31], [6.62, 1.05, 15.47], [1.2, 7.8, 15.52], [-1.06, 8.69, 15.53], [-0.59, 2.63, 15.88], [-1.16, 6.22, 15.94], [3.38, 5.59, 16.19], [0.67, 3.2, 16.75], [5.21, 2.58, 17.0], [4.64, 6.17, 17.05], [5.11, 0.1, 17.4], [2.85, 0.99, 17.42], [-2.57, 7.74, 17.46], [3.01, 3.42, 17.62], [4.88, 5.21, 18.32], [1.37, 5.21, 18.36], [-0.5, 3.42, 19.06], [0.94, 7.74, 19.23], [6.35, 0.99, 19.27], [1.61, 0.1, 19.28], [1.13, 6.17, 19.63], [1.7, 2.58, 19.69], [4.18, 3.2, 19.94], [-0.14, 5.61, 20.48], [2.34, 6.23, 20.76], [2.92, 2.61, 20.8], [2.47, 8.73, 21.2], [-2.28, 7.81, 21.19], [3.11, 1.05, 21.24], [4.54, 5.36, 21.3], [2.68, 3.58, 22.06], [-0.82, 3.56, 21.97], [1.01, 5.35, 22.73], [-0.27, 1.1, 22.94], [1.25, 7.81, 23.11], [-1.05, 8.63, 23.11], [-0.64, 2.66, 23.3], [-1.22, 6.15, 23.27], [3.36, 5.35, 23.92], [0.61, 3.33, 24.12], [5.0, 2.46, 24.18], [4.65, 6.17, 24.47], [5.3, 0.13, 24.96], [2.87, 0.54, 25.48], [4.33, 7.74, 24.62], [2.85, 3.16, 24.9], [-1.64, 5.53, 25.76], [4.2, 2.93, 37.58], [2.11, 2.2, 36.34], [4.2, 2.93, 35.09], [-0.72, 3.67, 33.78], [4.2, 2.94, 32.51], [2.11, 2.2, 31.22], [4.2, 2.91, 29.93], [2.08, 2.23, 28.65], [4.24, 2.86, 27.5], [2.72, 7.33, 37.58], [0.63, 6.6, 36.34], [2.72, 7.33, 35.09], [-2.2, 8.07, 33.78], [2.72, 7.33, 32.51], [0.63, 6.61, 31.21], [2.73, 7.32, 29.88], [0.61, 6.63, 28.6], [2.72, 7.18, 27.41], [-1.46, 5.87, 37.58], [3.46, 5.13, 36.34], [-1.46, 5.87, 35.09], [0.63, 6.6, 33.78], [-1.46, 5.87, 32.51], [3.46, 5.13, 31.22], [-1.45, 5.86, 29.93], [3.48, 5.1, 28.66], [-1.46, 5.83, 27.39], [1.37, 4.4, 37.58], [-0.72, 3.67, 36.34], [1.37, 4.4, 35.09], [3.46, 5.14, 33.78], [1.37, 4.4, 32.51], [-0.71, 3.67, 31.21], [1.36, 4.45, 29.9], [-0.7, 3.69, 28.65], [1.38, 4.54, 27.37], [0.02, 1.47, 37.58], [4.94, 0.73, 36.34], [0.02, 1.47, 35.09], [2.11, 2.2, 33.78], [0.02, 1.47, 32.51], [4.94, 0.73, 31.21], [0.02, 1.45, 29.89], [4.92, 0.73, 28.63], [0.04, 1.46, 27.4], [2.85, 0.0, 37.58], [-2.2, 8.06, 36.34], [2.85, 0.0, 35.09], [4.94, 0.74, 33.78], [2.85, 0.0, 32.51], [-2.19, 8.06, 31.2], [2.84, 0.03, 29.88], [-2.18, 8.03, 28.56], [2.77, 0.29, 27.17]], "largest_force_eV_per_A": 0.06}, "run_times": ["structure search with the learned potential PET-MAD and D3 (134 atoms): 297 s on 16 vCPUs (AMD EPYC).", "r²SCAN+rVV10 potentials and edges of a bulk crystal in our DFT code (32 atoms): 19 s on 16 vCPUs (Intel Xeon).", "HSE06 band edges of a bulk crystal in our DFT code (32 atoms): 12 s on 60 vCPUs (AMD EPYC).", "r²SCAN+rVV10 relaxation of a slab in our DFT code, 3 runs (54 to 134 atoms): 50 to 393 s each on 16 vCPUs (AMD EPYC, Intel Xeon).", "r²SCAN+rVV10 single point of a slab in our DFT code, 3 runs (54 to 134 atoms): 39 to 190 s each on 16 vCPUs (AMD EPYC, Intel Xeon)."]}